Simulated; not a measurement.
{"formula": "Rb5Ni2O4", "space_group": "P-1", "property": "orbital make-up of the electronic states", "method": {"name": "r²SCAN, with Löwdin's projections of the states", "program": "our DFT code", "known_error": "In our tests on 61 crystals, our DFT code and VASP agreed within 0.05 eV on a centre and 1 point on a share nine times in ten, but another choice of orbitals often changes a share by 10 to 60% of itself, and typically moves a centre by 0.1 eV, or by 0.3 for an early metal's d and 0.7 for a metal's p."}, "notes": ["Our DFT code projects the states on free atoms' orbitals, made orthogonal by Löwdin's method, and our own script averages over energy, so counts and shares are approximate.", "A shell's centre is the mean energy of the middle 80% of its filled states, over all its element's atoms, and its marks are the means around their 10% and 90% points. Its count includes its share of the bonds, so a formally empty shell has one too.", "What a shell has below the lowest energy that is counted, as in the 2s bands of N, O and F, is left out, so its count can be short.", "Energies are from the valence-band top, and states are counted down to −12 eV, or −17 for Rb 4p. A shell may have gaps between its marks, so its centre is a mean and needn't be a level. Weight in a distant band can pull a mark far out, and the centre too.", "The shares of the highest filled and the lowest empty state are means over any states that are degenerate with them. Those within 0.3 eV can differ, since a flatter band nearby can outweigh that state.", "The rest of the states lies in shells that aren't named, such as most elements' outer s, or in no orbital, as between the atoms. Most metals' empty p shells aren't projected on, so their neighbours' counts and shares take in part of that weight.", "These states are calculated without spin–orbit coupling, which would split Rb 4p.", "The remaining notes are on the crystal's structure and ground state.", "r²SCAN can choose the wrong magnetic order, or give one to a crystal that really has none."], "caution": "The crystal's structure or ground state is in some doubt; see the notes after the results.", "structure": {"cell": {"a": 7.024, "b": 9.188, "c": 9.47, "alpha": 61.13, "beta": 89.49, "gamma": 70.78}, "sites": [["Rb", "2i", 0.1042, 0.0653, 0.2207], ["Rb", "2i", 0.0899, 0.6679, 0.2215], ["Rb", "2i", 0.2764, 0.4424, 0.982], ["Rb", "2i", 0.372, 0.8631, 0.6304], ["Rb", "2i", 0.3864, 0.3283, 0.6191], ["Ni", "2i", 0.0109, 0.7112, 0.5732], ["Ni", "2i", 0.3698, 0.9265, 0.9667], ["O", "2i", 0.2026, 0.2855, 0.3289], ["O", "2i", 0.2284, 0.7052, 0.4809], ["O", "2i", 0.3098, 0.7598, 0.9559], ["O", "2i", 0.3326, 0.138, 0.9569]], "relaxed_in": "r²SCAN", "starting_structure": "a guess, made by putting other elements into another crystal's structure, and relaxing or resizing it with learned potentials"}, "values": {"filled_shells": {"Rb 4p": {"electrons_per_atom": 5.9, "centre_eV": -12.45, "lower_mark_eV": -12.9, "upper_mark_eV": -12.1}, "Ni 3d": {"electrons_per_atom": 8.4, "centre_eV": -2.66, "lower_mark_eV": -5.3, "upper_mark_eV": -0.9}, "O 2p": {"electrons_per_atom": 5.2, "centre_eV": -3.61, "lower_mark_eV": -5.4, "upper_mark_eV": -1.8}}, "shares_within_0.3_eV_of_the_valence_band_top_percent": {"Ni 3d": 66, "O 2p": 29, "the rest": 4}, "shares_within_0.3_eV_of_the_conduction_band_bottom_percent": {"Ni 3d": 72, "O 2p": 25, "the rest": 3}, "shares_of_the_highest_filled_state_percent": {"Ni 3d": 66, "O 2p": 31, "the rest": 3}, "shares_of_the_lowest_empty_state_percent": {"Ni 3d": 70, "O 2p": 26, "the rest": 4}, "other_spins_edge_below_the_valence_band_top_eV": 0.73, "other_spins_edge_above_the_conduction_band_bottom_eV": 0.93, "top_and_bottom_have_opposite_spins": false}, "ground_state": {"method": "r²SCAN", "program": "our DFT code", "energy_above_hull_meV_per_atom": 23, "magnetic_order": "ferromagnetic", "kind_of_order_is_decided_in_this_method": false}, "notes_on_the_results": {"notes": ["The highest energy at which Rb 4p holds most of the states is −11.99 eV, and the next band begins 5.70 eV above that.", "The remaining notes are on the crystal's structure and ground state.", "The magnetic order is undecided, since the lowest states are too close to rank with confidence.", "Without a U, the gap in r²SCAN of a compound with moments on an open d shell can be several times too narrow."]}, "run_times": {"this_property": ["Our DFT code, r²SCAN single point with density of states (22 atoms, 150 k-points, 504-point k-mesh for the density of states, spin-polarised): 24 min on 16 vCPUs (Intel Xeon)."]}}